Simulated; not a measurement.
{"formula": "ZnTaNbO6", "space_group": "P2_12_12", "property": "lattice thermal conductivity", "of": {"temperature_K": 300}, "method": {"name": "the phonons' Boltzmann equation with three-phonon, four-phonon and isotope scattering, and wave-like tunnelling between branches, on forces from r²SCAN", "program": "The DFT code, phono3py 4.13 and FourPhonon 1.3, with our own scripts for the force constants", "known_error": "In our test of r²SCAN near 300 K on 44 crystals that are bonded in three dimensions, it lay typically 13% above single crystals' measured values and 50% above polycrystals', and one in ten was off by a factor of 2."}, "notes": ["Ta and Nb are ordered here on sites with like surroundings, over which a real sample may mix them at random. The conductivity is the ordered model's. Scattering by disorder is left out, so the disordered alloy's may be several times lower, above all where it mixes unlike masses.", "The conductivity is a mean over directions, for the perfect lattice as it is at 0 K, whether or not that survives to this temperature.", "The force constants were fitted to the forces in 70 randomly displaced supercells, with Born charges found by perturbation theory with r²SCAN.", "The strongest bonds set the cubic forces' share, which says little of a loosely held atom.", "The carriers' medians are weighted by the heat that each mode carries, and that of the free path needn't be the product of the other two. These medians follow whichever modes still carry the heat, so more scattering can raise them.", "Branches are counted from the lowest at each wavevector.", "The phonons' mesh has 147 wavevectors, and a listed mode's share of the heat is that of all its equivalent wavevectors together. The modes nearest Γ also stand for the longer waves that the mesh misses, so their shares, and those of the lowest frequencies, depend on the mesh.", "Tunnelling between branches is in the conductivity, and is left out of the shares of the heat and of the medians.", "Wavevectors q are in the reciprocal axes of the conventional cell.", "The values leave out spin–orbit coupling.", "The remaining notes are on the crystal's structure and ground state.", "In a wide-gap oxide of Ti, V, Nb, Ta, Mo or W, the gap in r²SCAN is typically 0 to 15% below the measured edge of absorption, by our tests."], "values": {"conductivity_W_per_m_K": 3.6, "conductivity_by_axis_W_per_m_K": {"a": 4.8, "b": 2.9, "c": 3.3}, "isotopically_pure_conductivity_W_per_m_K": 3.7, "conductivity_in_100_nm_grains_W_per_m_K": 2.8, "conductivity_by_axis_within_one_100_nm_grain_W_per_m_K": {"a": 3.8, "b": 2.2, "c": 2.5}, "frequency_below_which_heat_is_carried_in_100_nm_grains_cm-1": {"50%": 69, "90%": 271}, "percent_of_heat_by_the_lowest_three_branches_in_100_nm_grains": 55, "lattice_thermal_diffusivity_mm2_per_s": 1.3, "isochoric_heat_capacity_MJ_per_m3_K": 2.76, "heat_carriers": {"median_free_path_nm": 28, "median_speed_km_per_s": 2.7, "median_lifetime_ps": 7.7, "percent_of_heat_capacity_that_carries_half_the_heat": 0.71}, "frequency_below_which_heat_is_carried_cm-1": {"50%": 59, "90%": 195}, "percent_of_heat_by_frequency_cm-1": {"0 to 50": 39, "50 to 100": 41, "100 to 150": 5, "150 to 200": 5, "200 to 250": 2, "250 to 300": 2, "300 to 350": 1, "350 to 400": 2, "over 400": 3}, "percent_of_heat_by_branch": {"1": 27, "2": 20, "3": 17, "4": 5, "5": 7, "6": 3, "7 to 108": 21}, "modes_that_carry_the_most_heat": [{"branch": 1, "at": "q = (0, 1/3, 1/7)", "equivalent_wavevectors": 4, "frequency_cm-1": 32, "speed_km_per_s": 2.7, "lifetime_ps": 59, "percent_of_heat": 6.0}, {"branch": 3, "at": "q = (1/7, 0, 0)", "equivalent_wavevectors": 2, "frequency_cm-1": 58, "speed_km_per_s": 5.5, "lifetime_ps": 15, "percent_of_heat": 4.2}, {"branch": 1, "at": "q = (1/7, 1/3, 0)", "equivalent_wavevectors": 4, "frequency_cm-1": 36, "speed_km_per_s": 2.8, "lifetime_ps": 33, "percent_of_heat": 3.9}, {"branch": 1, "at": "q = (1/7, 1/3, 1/7)", "equivalent_wavevectors": 8, "frequency_cm-1": 43, "speed_km_per_s": 2.8, "lifetime_ps": 16, "percent_of_heat": 3.4}, {"branch": 2, "at": "q = (0, 0, 1/7)", "equivalent_wavevectors": 2, "frequency_cm-1": 27, "speed_km_per_s": 3.2, "lifetime_ps": 31, "percent_of_heat": 2.5}, {"branch": 2, "at": "q = (1/7, 1/3, 1/7)", "equivalent_wavevectors": 8, "frequency_cm-1": 46, "speed_km_per_s": 2.9, "lifetime_ps": 11, "percent_of_heat": 2.4}, {"branch": 3, "at": "q = (0, 0, 1/7)", "equivalent_wavevectors": 2, "frequency_cm-1": 46, "speed_km_per_s": 5.2, "lifetime_ps": 11, "percent_of_heat": 2.3}, {"branch": 1, "at": "q = (1/7, 0, 1/7)", "equivalent_wavevectors": 4, "frequency_cm-1": 39, "speed_km_per_s": 3.0, "lifetime_ps": 17, "percent_of_heat": 2.3}], "heat_capacity_weighted_anharmonic_linewidth_percent_of_frequency": 2.2, "cubic_forces_at_classical_thermal_displacements_percent_of_harmonic": 14, "four_phonon_percent_of_heat_carrying_phonons_scattering": 5, "tunnelling_percent_of_conductivity": 17}, "structure": {"cell": {"a": 5.029, "b": 14.191, "c": 5.734}, "sites": [["Zn", "2a", 0, 0, 0.0753], ["Zn", "2b", 0, 0.5, 0.5899], ["Ta", "4c", 0.0059, 0.3392, 0.0727], ["Nb", "4c", 0.0057, 0.1589, 0.566], ["O", "4c", 0.1628, 0.0792, 0.3651], ["O", "4c", 0.1637, 0.4202, 0.8691], ["O", "4c", 0.1652, 0.7437, 0.3739], ["O", "4c", 0.1701, 0.7548, 0.8752], ["O", "4c", 0.1791, 0.096, 0.8525], ["O", "4c", 0.1792, 0.4039, 0.3563]], "relaxed_in": "r²SCAN", "starting_structure": "a guess, made by putting other elements into another crystal's structure, and relaxing or resizing it with learned potentials"}, "ground_state": {"method": "r²SCAN", "program": "dft", "energy_above_hull_meV_per_atom": 0, "magnetic_order": "none"}, "notes_on_the_results": {"notes": ["The conductivity would be 4% higher without four-phonon scattering, and unchanged in the relaxation-time approximation.", "Our own correction for the longest sound waves, which phono3py's mesh samples poorly, gives 15% of the conductivity.", "The grains' walls are taken to scatter every phonon. The conductivity in grains includes 0.62 W/(m K) of tunnelling, which was calculated again with the walls' scattering added to the modes' widths. The values by axis within one grain include tunnelling.", "Tunnelling isn't calculated again for the mean values without four-phonon scattering and with one isotope of each element, but is held at 0.62 W/(m K).", "By the fitted force constants, the lowest optical mode at Γ is 60 cm⁻¹, moving the atoms mostly along c, with 53% of its kinetic energy on Ta, 25% on Nb and 21% on O; and the lowest mode of the waves that double the cell, at q = (0, 1/2, 0), is 35 cm⁻¹, moving the atoms mostly along c, with 44% of its kinetic energy on Ta, 21% on O, 21% on Nb and 14% on Zn. Under 40 cm⁻¹ the fit can be off by tens of cm⁻¹, and can hide a weak instability. A mode can be low because its atoms are heavy, so these shares needn't show which atom is held most loosely.", "A separate calculation of its harmonic spectrum, by frozen waves, found no imaginary mode at its own wavevectors."]}, "run_times": {"this_property": ["Drawing of randomly displaced supercells: 4 s on 4 vCPUs (Intel Xeon).", "r²SCAN single point, 74 runs: from 6 s (108 atoms, 3 k-points) to 45 s (108 atoms, 12 k-points) on 16 vCPUs, summing to 19 min.", "r²SCAN DFPT permittivity and Born charges with their ground state (36 atoms, 24 k-points, further k-points of its own for the field's response): 18 s on 16 vCPUs (AMD EPYC).", "phono3py and FourPhonon, phonon Boltzmann transport with three-phonon scattering and randomly sampled four-phonon processes, after a fit of force constants to given forces (36 atoms, 147 three-phonon q-points): 15 min on 16 vCPUs (AMD EPYC).", "Together these used 9.1 vCPU-hours."]}}